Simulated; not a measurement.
{"property": "how strain changes a point defect's energies", "host": "wurtzite GaN", "formula": "GaN", "defect": "Fe on a site of Ga paired with an interstitial Be", "symbol": "Fe_Ga–Be_i", "method": "Plane-wave PAW DFT, in a supercell of 300 sites with one k-point at Γ, Gaussian smearing of 0.01 eV and no symmetry, at 0 K and without vibrations, dispersion or spin–orbit coupling. Each charge starts from its own lowest site, structure and spin, which a search of many sites, rebonded shapes and random moves had found in r²SCAN and HSE06, without strain and with an older build. HSE06 relaxed the atoms to 0.005 eV/Å without strain, and to 0.01 at each strain of the series. DD-r²SCAN and r²SCAN each moved the atoms again, without strain. Each method has its own lattice and elastic constants, and its cutoff's middle is 510 eV in HSE06, 570 eV in DD-r²SCAN and 570 eV in r²SCAN. DD-r²SCAN is a dielectric-dependent global hybrid on r²SCAN, whose 18.4% of exact exchange is the inverse of r²SCAN's optical permittivity. G₀W₀ gives only the slope of the host's gap, on r²SCAN's orbitals and lattice and among 6×6×2 k-points, and warned that its gap or screening isn't converged. Each relaxed cell was searched for lower electronic states, with an open shell's net spin held. A strained one starts from the unstrained structure and magnetic order, so another form may come lower under strain. Dipoles come from the stress less the perfect supercell's, averaged over the defect's own symmetry. Charged formation energies have Kumagai and Oba's correction, with r²SCAN's static permittivity and its slope in the strain. Their dipoles take the band edge's own slope, in place of the program's estimated offset.", "known_error": "Against measurements, and as a share of their mean size, HSE06 missed the volumes of 12 dopants in Si, Ge, GaAs and diamond by 20% on average, the pressure shifts of 16 levels in Si, Ge, GaAs and InP by 19%, and the traceless dipoles of 6 defects in Si and diamond by 26%, with every clear sign right. Most of those levels' shifts are largely the band's own. No other host was checked, and so no oxide or nitride.", "definitions": "Strain and stress are positive in tension. The conventional cell's a lies along x and its b in the plane of x and y, and tensors are listed as xx, yy, zz, yz, xz and xy. The elastic dipole is minus the formation energy's slope in the strain, with the atoms' chemical potentials fixed. The relaxation volume is that energy's slope in the pressure, where 1 Å³ is 6.24 meV/GPa. It's the crystal's change of volume at a fixed number of sites. An atom's listed neighbours are only its nearest, and may leave out bonds that are over about a tenth longer. A charged defect's values depend on where its electrons go, and have the Fermi level tied to the valence band's top unless they name the conduction band. Where a strain splits either edge, dipoles and slopes take its mean, while the series takes the highest valence state and the lowest conduction one. Under biaxial strain the crystal is a film on the named plane with a free face, and under uniaxial stress a bar along the named direction with free sides, both by linear elasticity. Slopes are for the printed orientation under each equivalent plane or direction. The series takes at each sign the one that lowers the energy most, as if the defect could turn. Each charge is oriented and turned by itself, so the difference of two charges' printed slopes needn't be a level's. The values hold only for the printed form and its copies under the host's symmetry. Any form on an unlike site or along an unlike bond (basal instead of along c, or the reverse) wasn't strained, though it can lie close in energy and have slopes of the other sign.", "notes": [], "host_crystal": {"space_group": "P6_3mc", "a_b_c_Å": {"HSE06": [3.185, 3.185, 5.178], "DD-r²SCAN": [3.171, 3.171, 5.157], "r²SCAN": [3.184, 3.184, 5.184]}, "volume_per_atom_Å3": {"HSE06": 11.37, "DD-r²SCAN": 11.23, "r²SCAN": 11.38}, "bulk_modulus_GPa": {"HSE06": 199, "DD-r²SCAN": 209, "r²SCAN": 196}, "elastic_constants_in_HSE06_GPa": {"C11": 368, "C12": 134, "C13": 96, "C33": 402, "C44": 101, "C66": 117}, "band_gap_eV": {"HSE06": 3.22, "DD-r²SCAN": 3.81, "r²SCAN": 2.37}, "gap_under_pressure_meV_per_GPa": {"HSE06": 38.6, "DD-r²SCAN": 37.6, "r²SCAN": 35.7, "G₀W₀": 46.2}, "dipole_to_add_per_unit_charge_for_the_conduction_band_in_HSE06_eV": [5.9, 5.9, 11.2, 0.0, 0.0, 0.0]}, "states": [{"charge": 2, "net_spin_μB": 5, "structure_in_HSE06": {"point_group_within_0.04_Å": "m", "in_words": "One Be lies between the sites, with 3 N at 1.66 to 1.68 Å and 3 Ga at 2.25 to 2.27 Å. One Fe has 3 N at 1.95 to 1.96 Å and 1 N at 2.11 Å, and lies on a site of Ga, which in the perfect crystal has 4 neighbours at a mean 1.95 Å. The largest moments, in μB, are 4.06 on Fe, 0.17 on N, 0.17 on N and 0.17 on N.", "nearest_atoms_Å": ["Be 1.58 0.91 -0.43", "Fe -1.58 -0.91 0.43", "N 0.16 0.09 -0.21", "N 3.01 0.08 -0.20", "N 1.57 2.57 -0.20", "N -1.61 -2.77 -0.18", "N -3.20 -0.01 -0.18", "N -1.61 -0.93 2.39", "Ga 3.33 1.92 0.59", "Ga 1.57 -1.12 0.58", "Ga -0.18 1.92 0.58"]}, "Bader_charges_and_volumes_in_HSE06": "Be +1.69 e and 1.6 Å³; Fe +1.62 e and 9.7 Å³; the perfect host's Ga +1.69 e and 9.1 Å³; the perfect host's N -1.69 e and 13.7 Å³", "elastic_dipole_eV": {"HSE06": [10.2, 9.5, 9.2, -0.1, -0.3, 0.6], "DD-r²SCAN": [11.0, 10.3, 9.6, -0.2, -0.3, 0.6], "r²SCAN": [10.9, 10.2, 9.5, -0.1, -0.3, 0.6]}, "relaxation_volume_Å3": {"HSE06": 7.8, "DD-r²SCAN": 7.9, "r²SCAN": 8.3}, "relaxation_volume_with_the_Fermi_level_at_the_conduction_band_Å3": {"HSE06": 20.1, "DD-r²SCAN": 20.0, "r²SCAN": 19.8}, "slopes_of_the_formation_energy": {"meV_per_%_of_biaxial_strain": {"(0 0 1)": {"HSE06": -153, "DD-r²SCAN": -166, "r²SCAN": -167}}, "meV_per_%_of_strain_under_uniaxial_stress": {"[1 0 0], [1 1 0]": {"HSE06": -56, "DD-r²SCAN": -61, "r²SCAN": -61}, "[0 1 0]": {"HSE06": -44, "DD-r²SCAN": -47, "r²SCAN": -47}}}}, {"charge": 1, "net_spin_μB": 4, "structure_in_HSE06": {"point_group_within_0.04_Å": "m", "in_words": "One Be lies between the sites, with 3 N at 1.65 to 1.77 Å, 1 Fe at 2.23 Å and 2 Ga at 2.27 Å. One Fe has 2 N at 1.92 to 1.93 Å, 2 N at 2.19 Å and 1 Be at 2.23 Å, and lies 0.36 Å from a site of Ga, which in the perfect crystal has 4 neighbours at a mean 1.95 Å. The largest moments, in μB, are 3.48 on Fe.", "nearest_atoms_Å": ["Be 0.87 -0.50 -0.50", "Fe -0.87 0.50 0.49", "N -0.47 -1.46 -0.39", "N 1.03 1.14 -0.39", "N 2.40 -1.38 -0.36", "N -2.34 1.35 -0.41", "N -0.62 0.36 2.40", "Ga 0.96 -2.59 0.39", "Ga 2.73 0.46 0.39"]}, "Bader_charges_and_volumes_in_HSE06": "Be +1.69 e and 1.6 Å³; Fe +1.18 e and 10.9 Å³", "elastic_dipole_eV": {"HSE06": [7.5, 7.3, 11.8, -0.2, 0.3, -0.2], "DD-r²SCAN": [8.1, 7.9, 12.4, -0.2, 0.3, -0.2], "r²SCAN": [7.4, 7.4, 11.5, -0.1, 0.2, 0.0]}, "relaxation_volume_Å3": {"HSE06": 7.1, "DD-r²SCAN": 7.2, "r²SCAN": 7.2}, "relaxation_volume_with_the_Fermi_level_at_the_conduction_band_Å3": {"HSE06": 13.3, "DD-r²SCAN": 13.3, "r²SCAN": 12.9}, "slopes_of_the_formation_energy": {"meV_per_%_of_biaxial_strain": {"(0 0 1)": {"HSE06": -91, "DD-r²SCAN": -99, "r²SCAN": -94}}, "meV_per_%_of_strain_under_uniaxial_stress": {"[1 0 0], [0 1 0]": {"HSE06": -32, "DD-r²SCAN": -35, "r²SCAN": -32}, "[1 1 0]": {"HSE06": -28, "DD-r²SCAN": -31, "r²SCAN": -33}}}}, {"charge": 0, "net_spin_μB": 3, "structure_in_HSE06": {"point_group_within_0.04_Å": "m", "in_words": "One Be has 2 N at 1.60 to 1.62 Å and 1 Fe at 2.04 Å, and lies 0.76 Å from a site of Ga, which in the perfect crystal has 4 neighbours at a mean 1.95 Å. One Fe lies between the sites, with 2 N at 1.83 Å, 1 Be at 2.04 Å and 4 Ga at 2.55 to 2.58 Å. The largest moments, in μB, are 2.73 on Fe.", "nearest_atoms_Å": ["Be 0.71 0.41 0.60", "Fe -0.71 -0.41 -0.60", "N 0.31 0.18 2.13", "N 1.80 1.04 -0.41", "N 0.21 -1.99 -0.61", "N -1.61 1.18 -0.61", "Ga -1.43 -2.74 0.15", "Ga -3.09 0.13 0.15", "Ga 0.21 -1.79 -2.57", "Ga -1.45 1.08 -2.57"]}, "Bader_charges_and_volumes_in_HSE06": "Be +1.66 e and 1.9 Å³; Fe +0.48 e and 12.7 Å³", "elastic_dipole_eV": {"HSE06": [13.5, 13.4, 12.2, 2.2, 3.9, 0.1], "DD-r²SCAN": [14.3, 14.2, 12.8, 2.3, 4.0, 0.1], "r²SCAN": [13.1, 13.1, 12.6, 2.0, 3.4, 0.0]}, "relaxation_volume_Å3": {"HSE06": 10.5, "DD-r²SCAN": 10.6, "r²SCAN": 10.5}, "slopes_of_the_formation_energy": {"meV_per_%_of_biaxial_strain": {"(0 0 1)": {"HSE06": -211, "DD-r²SCAN": -223, "r²SCAN": -202}}, "meV_per_%_of_strain_under_uniaxial_stress": {"[1 0 0], [1 1 0]": {"HSE06": -72, "DD-r²SCAN": -76, "r²SCAN": -68}, "[0 1 0]": {"HSE06": -70, "DD-r²SCAN": -73, "r²SCAN": -68}}}}], "levels": [{"transition": "(+2/+1)", "above_the_valence_band_eV": {"HSE06": 1.19, "DD-r²SCAN": 1.51, "r²SCAN": 0.86}, "growth_of_its_distance_from_the_valence_band_meV_per_GPa": {"HSE06": -4, "DD-r²SCAN": -4, "r²SCAN": -7}, "growth_of_its_distance_from_the_conduction_band_meV_per_GPa": {"HSE06": 43, "DD-r²SCAN": 42, "r²SCAN": 43}}, {"transition": "(+1/0)", "above_the_valence_band_eV": {"DD-r²SCAN": 3.35, "r²SCAN": 2.19}, "growth_of_its_distance_from_the_valence_band_meV_per_GPa": {"HSE06": 21, "DD-r²SCAN": 21, "r²SCAN": 21}, "growth_of_its_distance_from_the_conduction_band_meV_per_GPa": {"HSE06": 18, "DD-r²SCAN": 17, "r²SCAN": 15}}], "agreement_of_the_methods": "Each of the defect's volumes and slopes has 3 methods. Of the 18 that aren't close to zero, they agree on every sign, and their range is a median 8% of the largest size. They agree on the order of the charges' volumes.", "series_in_HSE06": {"hydrostatic_pressure": {"volume_change_%": [-1.5, 0.0, 1.5], "pressure_GPa": [3.09, 0.0, -2.88], "band_gap_eV": [3.341, 3.225, 3.11], "charge_+2": {"change_in_formation_energy_meV": [145, 0, -143], "the_same_at_the_conduction_band_meV": [377, 0, -373], "mean_distance_from_Be_to_its_3_nearest_N_Å": [1.665, 1.67, 1.674], "mean_distance_from_Fe_to_its_4_nearest_N_Å": [1.982, 1.993, 2.004]}, "charge_+1": {"change_in_formation_energy_meV": [134, 0, -131], "the_same_at_the_conduction_band_meV": [250, 0, -246], "mean_distance_from_Be_to_its_3_nearest_N_Å": [1.684, 1.69, 1.696], "mean_distance_from_Fe_to_its_2_nearest_N_Å": [1.918, 1.927, 1.936]}, "charge_0": {"change_in_formation_energy_meV": [197, 0, -194], "mean_distance_from_Be_to_its_2_nearest_N_Å": [1.603, 1.609, 1.614], "mean_distance_from_Fe_to_its_2_nearest_N_Å": [1.82, 1.826, 1.832]}, "(+2/+1)_above_the_valence_band_eV": [1.178, 1.189, 1.2], "(+1/0)_above_the_valence_band_eV": [3.128, 3.003]}, "biaxial_strain_on_(0 0 1)": {"strain_%": [-2.0, -1.0, 0.0, 1.0, 2.0], "stress_GPa": [-9.77, -4.71, 0.0, 4.37, 8.4], "volume_change_per_unit_strain": 1.52, "band_gap_eV": [3.321, 3.282, 3.225, 3.094, 2.944], "rise_of_the_valence_top_beyond_its_mean_slope_meV": [15, 4, 0, 62, 137], "charge_+2": {"change_in_formation_energy_meV": [320, 157, 0, -35, -52], "the_same_at_the_conduction_band_meV": [512, 271, 0, -297, -614], "mean_distance_from_Be_to_its_3_nearest_N_Å": [1.652, 1.661, 1.67, 1.678, 1.685], "mean_distance_from_Fe_to_its_4_nearest_N_Å": [1.968, 1.98, 1.993, 2.006, 2.019]}, "charge_+1": {"change_in_formation_energy_meV": [179, 90, 0, -33, -61], "the_same_at_the_conduction_band_meV": [275, 147, 0, -164, -342], "mean_distance_from_Be_to_its_3_nearest_N_Å": [1.666, 1.679, 1.69, 1.701, 1.712], "mean_distance_from_Fe_to_its_2_nearest_N_Å": [1.914, 1.92, 1.927, 1.934, 1.94]}, "charge_0": {"change_in_formation_energy_meV": [400, 205, 0, -217, -447], "mean_distance_from_Be_to_its_2_nearest_N_Å": [1.605, 1.607, 1.609, 1.61, 1.613], "mean_distance_from_Fe_to_its_2_nearest_N_Å": [1.807, 1.816, 1.826, 1.836, 1.847]}, "(+2/+1)_above_the_valence_band_eV": [1.048, 1.122, 1.189, 1.191, 1.18]}, "uniaxial_stress_along_[1 0 0]_unless_another_is_named": {"strain_%": [-1.0, 0.0, 1.0], "stress_GPa": [-3.15, 0.0, 3.02], "volume_change_per_unit_strain": 0.52, "band_gap_eV": [3.206, 3.225, 3.166], "rise_of_the_valence_top_beyond_its_mean_slope_meV": [39, 0, 36], "charge_+2": {"direction": ["[0 1 0]", null, "[1 0 0]"], "change_in_formation_energy_meV": [119, 0, 13], "the_same_at_the_conduction_band_meV": [81, 0, -105], "mean_distance_from_Be_to_its_3_nearest_N_Å": [1.666, 1.67, 1.672], "mean_distance_from_Fe_to_its_4_nearest_N_Å": [1.991, 1.993, 1.999]}, "charge_+1": {"direction": ["[1 1 0]", null, "[1 0 0]"], "change_in_formation_energy_meV": [66, 0, 2], "the_same_at_the_conduction_band_meV": [47, 0, -57], "mean_distance_from_Be_to_its_3_nearest_N_Å": [1.686, 1.69, 1.694], "mean_distance_from_Fe_to_its_2_nearest_N_Å": [1.926, 1.927, 1.93]}, "charge_0": {"direction": ["[0 1 0]", null, "[1 0 0]"], "change_in_formation_energy_meV": [71, 0, -78], "mean_distance_from_Be_to_its_2_nearest_N_Å": [1.606, 1.609, 1.608], "mean_distance_from_Fe_to_its_2_nearest_N_Å": [1.819, 1.826, 1.827]}, "(+2/+1)_above_the_valence_band_eV": [1.135, 1.189, 1.178]}}, "run_times": ["HSE06 relaxation and search for lower states of the perfect supercell, in the DFT code (300 atoms): 44 s on one H100.", "HSE06 relaxation and search for lower states, in the DFT code, 3 runs (301 atoms): 51 to 63 s each on one H100.", "HSE06 relaxations and searches for lower states under strain of the perfect supercell, in the DFT code, 5 runs (300 atoms): 83 to 145 s each on one H200.", "HSE06 relaxations and searches for lower states under strain, in the DFT code, 3 runs (301 atoms): 318 to 515 s each on one H100.", "DD-r²SCAN relaxation and search for lower states of the perfect supercell, in the DFT code (300 atoms): 58 s on one H200.", "DD-r²SCAN relaxation and search for lower states, in the DFT code, 3 runs (301 atoms): 83 to 113 s each on one H100.", "r²SCAN relaxation and search for lower states of the perfect supercell, in the DFT code (300 atoms): 103 s on 32 vCPUs (AMD EPYC).", "r²SCAN relaxation and search for lower states, in the DFT code, 3 runs (301 atoms): 192 to 386 s each on 32 vCPUs (AMD EPYC 9755, Intel Xeon 6975P-C)."]}